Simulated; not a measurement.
{"film": "amorphous InGaZnO₄ (cooled at 270 K/ps)", "defect": "an oxygen vacancy", "series": "Oxygen vacancies in amorphous InGaZnO₄ (cooled at 270 K/ps), from site to site", "method": "Plane-wave PAW DFT in our DFT code, at the one k-point (¼, ¼, ¼) and at the film's own fixed lattice. r²SCAN found the structures, with the middle of a smooth cutoff at 330 eV in the searches and then at 540 eV. HSE06, DD-PBE0 and HISS are single points at those structures, at 510 eV. DD-PBE0 has 1/ε∞ = 0.279 of exact exchange, by the film's calculated ε∞, and HISS is a double range-separated hybrid. An even number of electrons was relaxed without spin, and then tested for a lower magnetic state in r²SCAN, but in the hybrids only at saddles with a narrow gap. \"HSE06, relaxed\" is no single point, but has each structure converged again in HSE06. At each charge DFT relaxed starting structures about the site, and for a full shell that stayed there a learned potential proposed more. The lowest form at the site was taken, which needn't be the lowest in the cell. Where hops were searched, it then settled, step by step, into any lower minimum that it reaches with its electrons kept, either over less than 0.2 eV or, if that minimum is no hop away, by a way no higher than its lowest hop. Values are for the settled form unless they say otherwise. A vacancy lies at that O site of the perfect film which is left over when all O are matched to those by the least movement, so it can move while trapped electrons stay on some of the same metals. An ionised one often settles at another site, and its main level then includes that move. Annealing, which wasn't done, would let an ionised one find lower sites and the glass close up further about it, and so raise its levels. A hop moves an O or H by over 1.5 Å to another site, or changes what an H is bonded to. It keeps any trapped electrons at every minimum and saddle on its way, and in r²SCAN has a barrier back of at least 0.15 eV. Its barrier is r²SCAN's highest saddle over the start, with no zero-point energy or correction for images. Where it has several, those within 0.1 eV of that one were tested too, and some lower ones, as where its prefactor is large. Its rate adds the waiting time over any of them that lengthens the wait by a quarter or more in some method. An untested one may still be the slowest. A rate is along that one way, and counts no time in any minimum but the start. A hop's end may fall further. A single hop may be undone, so these aren't the activation energies of diffusion. Climbing-image nudged elastic bands (NEBs) ran towards the likeliest neighbouring minima. A saddle was sought at each hump, and any that converged was relaxed down both sides, until saddles, or NEBs with no hump, joined the two ends, or a few rounds had run. The lowest hops found are given, with each sort of end in turn. Rates are from harmonic transition-state theory with quantum modes and no thermal expansion, times Skodje and Truhlar's tunnelling factor for a parabolic barrier. A prefactor is one saddle's rate divided by exp(−barrier/kT), so it includes the zero-point energy, which the barrier leaves out. Every method's rate has r²SCAN's prefactor, in which any other mode within 15 cm⁻¹ of zero counts as 15. The modes are the whole cell's, at the lower cutoff. Structures and charges are r²SCAN's. In, Ga and Zn count as bonded to O within 2.65, 2.35 and 2.5 Å, and to H within 2.45, 2.2 and 2.25. A bond to O is broken or made if it passes that by 0.15 Å on both sides. Coordinates are in Å from the O, the vacant site, the H or the middle of two H.", "film's_making": "The film is modelled by 8 cubic, periodic and stoichiometric cells of 168 atoms, with no surface and no hydrogen of their own. A learned potential cooled each from a melt, at 270 K/ps from 1,900 to 700 K, at no pressure. r²SCAN relaxed the cells to zero pressure, though a cube keeps a shear stress of about 1 GPa, and aged them: it put a vacancy (neutral, and +2) or a proton at each O, or a hydride beside each metal atom, relaxed, undid that and relaxed again, and kept any form that was over 0.04 eV lower with no O–O or metal–metal bond. A wider search can still find lower ones. A sputtered or ALD film isn't made so, and its structure may differ.", "known_errors": "At 34 sites r²SCAN's search was repeated with twice the effort and another seed. Of their 50 lowest barriers, 37 stayed within 0.05 eV. The rest moved by a median of 24%, and three several-fold, mostly as the defect began in another form. At the full cutoff and with opposite finite differences, 12 hops' r²SCAN prefactors moved by 0.08 of a decade (root mean square; 20%), but the harmonic approximation itself wasn't tested. Converged again in cells eight times as large, in r²SCAN at the lower cutoff, 61 barriers moved by 0.10 eV (root mean square; 12% of their mean), and most where the defect rearranges the film widely. Nine more had saddles whose filled level lay over r²SCAN's conduction edge or within 0.3 eV of it, and at least four of those ionised. Even with their electrons kept at the defect, the nine fell by 25% on average (17% in HSE06 at those structures), and two by over 75%. At the same structures, 31 r²SCAN barriers differed in VASP by 0.05 eV (root mean square; 6%). Against the RPA at the same structures, 36 barriers of defects with H were on average 12% lower in r²SCAN, and 7 to 8% in HSE06 and DD-PBE0, while HISS's scattered by 12%. For 24 of bare vacancies, the root mean square difference was 5% in HSE06 and DD-PBE0, 10% in r²SCAN and 14% in HISS. ", "lab_check": "We found no measured barrier or rate that is known to be this defect's, so these values are unchecked. Models of films' anneals and transistors' drift that were built on like calculations have missed their tests against measurements.", "cell": {"atoms": "In24 Ga24 Zn24 O96", "side_Å": 12.9, "film's_density_g/cm³": 5.75}, "site": "cell 7, site 137 (In2Zn2), an O that was chosen at random, apart from its cell's others", "charges": [{"charge": "+2", "start": {"vacant_O_site_in_the_perfect_film,_which_isn't_the_chosen_one": {"its_metals_(and_how_many_O_each_has)": "In at 2.05 Å (5 O), In at 2.10 Å (6 O), Zn at 2.11 Å (5 O), In at 2.34 Å (6 O)", "Bader_charge_e": -1.27, "electron's_potential_energy_over_the_mean_at_O_eV": 0.06}}, "search": "23 relaxations at neighbouring places, 35 NEBs and 36 saddles, after pooling with another search in this cell", "hops": [{"hop": "the vacancy moves", "saddles_on_the_way": 2, "at_the_highest": "a rearrangement on the way", "film's_change": {"furthest_move": "O by 1.61 Å", "move_over_0.5_Å": "4 O and 1 Zn", "bonds_broken": "2 In–O and 3 Zn–O", "bonds_made": "3 In–O and 2 Zn–O"}, "saddle": {"its_unstable_mode_moves_most": "O", "moving_O's_metals": "Zn at 1.87 Å (4 O), In at 2.12 Å (5 O), In at 2.13 Å (6 O)", "atoms_within_3.5_Å_of_the_moving_O_xyz": "O 0.00 0.00 0.00; Zn -1.65 0.42 -0.77; In 2.07 0.36 0.25; In -0.44 -1.14 1.74; O 1.78 -1.16 1.78; Zn 0.35 -2.09 -2.02; O 1.84 1.53 -1.76; O -2.49 -0.25 1.77; O -1.19 1.51 -2.43; O -1.35 -2.80 0.84; O 0.02 0.35 3.21; O 2.06 2.03 1.52; Zn 0.26 2.78 -1.72; In 0.19 2.24 2.40; O 3.02 -0.89 -1.07; O -3.13 -0.97 -1.17", "imaginary_wavenumber_cm⁻¹": 97}, "end": {"metals_about_the_emptied_site": "InZn3"}, "end_over_the_start_eV": {"r²SCAN": 0.5, "HSE06": 0.45, "DD-PBE0": 0.46, "HISS": 0.42, "HSE06, relaxed": 0.45}, "barrier_eV": {"r²SCAN": 0.67, "HSE06": 0.63, "DD-PBE0": 0.63, "HISS": 0.6, "HSE06, relaxed": 0.63}, "barrier's_range_across_methods": {"eV": 0.07, "percent_of_their_mean": 11}, "zero-point_change_eV": 0.01, "rates": {"100 °C": {"prefactor_THz": 3.9, "log10_of_the_rate_per_second": {"r²SCAN": 3.5, "HSE06": 4.1, "DD-PBE0": 4.0, "HISS": 4.4, "HSE06, relaxed": 4.1}, "range_in_decades": 0.9}, "250 °C": {"prefactor_THz": 4.6, "log10_of_the_rate_per_second": {"r²SCAN": 6.2, "HSE06": 6.6, "DD-PBE0": 6.6, "HISS": 6.9, "HSE06, relaxed": 6.6}, "range_in_decades": 0.7}, "400 °C": {"prefactor_THz": 4.9, "log10_of_the_rate_per_second": {"r²SCAN": 7.7, "HSE06": 8.0, "DD-PBE0": 7.9, "HISS": 8.2, "HSE06, relaxed": 8.0}, "range_in_decades": 0.5}}}, {"hop": "the vacancy moves", "saddles_on_the_way": 2, "film's_change": {"furthest_move": "O by 3.12 Å", "move_over_0.5_Å": "8 O, 1 In and 1 Zn", "bonds_broken": "6 In–O and 3 Zn–O", "bonds_made": "7 In–O and 3 Zn–O"}, "saddle": {"its_unstable_mode_moves_most": "O", "moving_O's_metals": "In at 1.97 Å (4 O), In at 2.00 Å (6 O), Zn at 2.22 Å (5 O)", "atoms_within_3.5_Å_of_the_moving_O_xyz": "O 0.00 0.00 0.00; In -1.33 -0.70 -1.27; In 1.98 0.12 0.28; Zn 0.10 -1.86 1.21; O 0.81 -0.33 2.35; O -2.89 -0.28 -0.01; O 2.18 1.03 -1.73; O 0.06 -3.01 -0.43; In 0.20 1.65 2.56; O -1.04 0.69 -2.82; Zn 0.68 2.20 -2.08; O 2.15 1.87 1.53; O -1.61 -2.12 1.97; O 2.60 -2.08 0.21", "imaginary_wavenumber_cm⁻¹": 63}, "end": {"metals_about_the_emptied_site": "In3Zn2"}, "end_over_the_start_eV": {"r²SCAN": 0.62, "HSE06": 0.5, "DD-PBE0": 0.48, "HISS": 0.35, "HSE06, relaxed": 0.5}, "barrier_eV": {"r²SCAN": 1.13, "HSE06": 1.03, "DD-PBE0": 1.01, "HISS": 0.9, "HSE06, relaxed": 1.03}, "barrier's_range_across_methods": {"eV": 0.23, "percent_of_their_mean": 22}, "zero-point_change_eV": 0.04, "rates": {"100 °C": {"prefactor_THz": 7.0, "log10_of_the_rate_per_second": {"r²SCAN": -2.4, "HSE06": -1.1, "DD-PBE0": -0.8, "HISS": 0.7, "HSE06, relaxed": -1.1}, "range_in_decades": 3.1}, "250 °C": {"prefactor_THz": 10.0, "log10_of_the_rate_per_second": {"r²SCAN": 2.1, "HSE06": 3.1, "DD-PBE0": 3.3, "HISS": 4.3, "HSE06, relaxed": 3.0}, "range_in_decades": 2.2}, "400 °C": {"prefactor_THz": 12.0, "log10_of_the_rate_per_second": {"r²SCAN": 4.6, "HSE06": 5.4, "DD-PBE0": 5.5, "HISS": 6.3, "HSE06, relaxed": 5.3}, "range_in_decades": 1.7}}}, {"hop": "the vacancy moves", "saddles_on_the_way": 2, "at_the_highest": "a rearrangement on the way", "film's_change": {"furthest_move": "O by 1.76 Å", "move_over_0.5_Å": "4 O and 2 In", "bonds_broken": "1 In–O and 3 Zn–O", "bonds_made": "4 In–O and 1 Ga–O"}, "saddle": {"its_unstable_mode_moves_most": "O", "moving_O's_metals": "Zn at 1.86 Å (4 O), In at 2.01 Å (5 O)", "atoms_within_3.5_Å_of_the_moving_O_xyz": "O 0.00 0.00 0.00; Zn -0.96 1.58 -0.21; In 1.54 -1.29 -0.16; Ga 0.04 0.51 2.70; O -0.74 1.99 1.83; O 2.81 0.30 0.49; O 0.51 -1.27 2.67; O -2.81 1.10 0.19; O -0.05 -2.99 -0.83; O -0.40 -1.12 -2.92; Zn -2.93 -0.75 0.90; Zn 0.70 0.59 -3.07; Ga 2.83 1.48 -0.93; O -2.81 -1.70 -0.76", "imaginary_wavenumber_cm⁻¹": 148}, "end": {"metals_about_the_emptied_site": "InGaZn2"}, "end_over_the_start_eV": {"r²SCAN": 0.92, "HSE06": 0.89, "DD-PBE0": 0.88, "HISS": 0.83}, "barrier_eV": {"r²SCAN": 1.13, "HSE06": 1.13, "DD-PBE0": 1.14, "HISS": 1.14, "HSE06, relaxed": 1.13}, "barrier's_range_across_methods": {"eV": 0.01, "percent_of_their_mean": 1}, "zero-point_change_eV": -0.01, "other_saddles_that_slow_it": [{"over_r²SCAN's_highest_eV": {"r²SCAN": -0.08, "HSE06": -0.07, "DD-PBE0": -0.07, "HISS": -0.08}, "imaginary_wavenumber_cm⁻¹": 74, "zero-point_change_eV": 0.02, "prefactor_THz": {"100 °C": 1.4, "250 °C": 1.6, "400 °C": 1.7}}], "rates": {"100 °C": {"prefactor_THz": 14.0, "log10_of_the_rate_per_second": {"r²SCAN": -2.4, "HSE06": -2.5, "DD-PBE0": -2.5, "HISS": -2.4, "HSE06, relaxed": -2.4}, "range_in_decades": 0.1}, "250 °C": {"prefactor_THz": 14.0, "log10_of_the_rate_per_second": {"r²SCAN": 1.9, "HSE06": 1.8, "DD-PBE0": 1.8, "HISS": 1.8, "HSE06, relaxed": 1.9}, "range_in_decades": 0.1}, "400 °C": {"prefactor_THz": 15.0, "log10_of_the_rate_per_second": {"r²SCAN": 4.2, "HSE06": 4.2, "DD-PBE0": 4.1, "HISS": 4.2, "HSE06, relaxed": 4.2}, "range_in_decades": 0.1}}, "notes": ["At the end, relaxing in HSE06 led to another structure, with a move of 0.6 Å, so that has no value.", "Its rates count the other saddle given too, while the barrier and the prefactor beside them are those of r²SCAN's highest alone. A height over it is from single points at both saddles, as the search left them, with spin tested only at a narrow gap. Relaxed HSE06 takes HSE06's."]}]}, {"charge": "0", "start": {"vacant_O_site_in_the_perfect_film": {"its_metals_(and_how_many_O_each_has)": "Zn at 1.98 Å (6 O), Zn at 2.00 Å (4 O), In at 2.17 Å (5 O), In at 2.18 Å (6 O)", "Bader_charge_e": -1.29, "electron's_potential_energy_over_the_mean_at_O_eV": -0.07}, "trapped_electrons": {"of_the_highest_filled_level": "In with 4 O has 18% (and gains 0.76 e), Zn with 4 O has 11% (and gains 0.25 e), Zn with 3 O has 10% (and gains 0.22 e)", "closest_of_those_metals": "In–Zn at 2.64 Å, against 3.12 in the perfect film"}}, "search": "15 relaxations at neighbouring places, 13 NEBs and 17 saddles", "ionising": "It can give electrons to the conduction band. In r²SCAN the lowest such way found has its top 0.45 eV over the start. That is only an upper bound, and has no rate, since the band lies well over its true edge at this k-point.", "hops": "None with a converged saddle and its electrons trapped all the way was found within about 3.5 eV, which doesn't show that there is none."}], "note_on_the_runs": "A run of rough relaxations has up to four, with the time of all and the steps of the longest.", "run_times": ["rough r²SCAN relaxations of a search, in our DFT code, 12 runs (167 atoms): 134 to 607 s each on 8 vCPUs (AMD EPYC).", "rough r²SCAN bands, with their saddles and descents, in our DFT code, 48 runs (167 atoms): 142 to 1,360 s each on 8 vCPUs (AMD EPYC).", "a rough r²SCAN saddle and its descents, in our DFT code, 2 runs (167 atoms): 284 to 399 s each on 4 vCPUs (AMD EPYC, Intel Xeon).", "r²SCAN saddle search and single point, in our DFT code, 4 runs (167 atoms): 214 to 533 s each on 8 vCPUs (AMD EPYC).", "single points in HSE06, DD-PBE0, HISS, with the search for lower states, in our DFT code, 2 runs (167 atoms): 38 to 39 s each on one H100.", "HSE06 saddle search and single point, in our DFT code (167 atoms): 28 s on one H100.", "r²SCAN relaxation and single point, in our DFT code, 3 runs (167 atoms): 212 to 278 s each on 8 vCPUs (AMD EPYC, Intel Xeon).", "HSE06 relaxation and single point, in our DFT code (167 atoms): 23 s on one H100.", "the whole cell's rough r²SCAN force constants, by finite differences, in our DFT code, 3 runs (167 atoms): 163 to 182 s each on one H200.", "the whole cell's rough r²SCAN force constants, by finite differences, in our DFT code, 2 runs (167 atoms): 169 to 174 s each on one H100.", "single points in HSE06, DD-PBE0, HISS, with the search for lower states, in our DFT code, 4 runs (167 atoms): 36 to 40 s each on one H200.", "HSE06 saddle search and single point, in our DFT code, 2 runs (167 atoms): 32 to 73 s each on one H200.", "HSE06 relaxation and single point, in our DFT code, 2 runs (167 atoms): 22 s each on one H200.", "single points in r²SCAN, HSE06, DD-PBE0, HISS, with the search for lower states, in our DFT code, 2 runs (167 atoms): 42 to 46 s each on one H100."]}